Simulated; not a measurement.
{"formula": "RaBr2F8", "space_group": "I-4", "property": "orbital make-up of the electronic states", "method": {"name": "r²SCAN, with Löwdin's projections of the states", "program": "our DFT code", "known_error": "In our tests on 61 crystals, our DFT code and VASP agreed within 0.05 eV on a centre and 1 point on a share nine times in ten, but another choice of orbitals often changes a share by 10 to 60% of itself, and typically moves a centre by 0.1 eV, or by 0.3 for an early metal's d and 0.7 for a metal's p."}, "notes": ["Our DFT code projects the states on free atoms' orbitals, made orthogonal by Löwdin's method, and our own script averages over energy, so counts and shares are approximate.", "A shell's centre is the mean energy of the middle 80% of its filled states, over all its element's atoms, and its marks are the means around their 10% and 90% points. Its count includes its share of the bonds, so a formally empty shell has one too.", "What a shell has below the lowest energy that is counted, as in the 2s bands of N, O and F, is left out, so its count can be short.", "Energies are from the valence-band top, and states are counted down to −12 eV. A shell may have gaps between its marks, so its centre is a mean and needn't be a level. Weight in a distant band can pull a mark far out, and the centre too.", "The shares of the highest filled and the lowest empty state are means over any states that are degenerate with them. Those within 0.3 eV can differ, since a flatter band nearby can outweigh that state.", "The rest of the states lies in shells that aren't named, such as most elements' outer s, or in no orbital, as between the atoms. Most metals' empty p shells aren't projected on, so their neighbours' counts and shares take in part of that weight.", "The empty d shell of Ra is projected on for the shares, and not for the counts.", "The d shell of Ra is wide enough to take in part of the neighbours' states, so its weight in the filled states can be too high.", "These states are calculated without spin–orbit coupling, which would split Br 4p.", "The remaining notes are on the crystal's structure and ground state.", "Nearly all the compounds of Ra from which the hull is built are copies of like elements' compounds, so a missing competing phase is likelier than usual.", "The gap of a halide in r²SCAN is typically 25 to 35% too narrow, by our tests."], "values": {"filled_shells": {"Br 4p": {"electrons_per_atom": 3.3, "centre_eV": -3.82, "lower_mark_eV": -6.6, "upper_mark_eV": 0.0}, "F 2p": {"electrons_per_atom": 5.5, "centre_eV": -3.01, "lower_mark_eV": -5.7, "upper_mark_eV": -1.6}}, "shares_within_0.3_eV_of_the_valence_band_top_percent": {"Br 4p": 56, "F 2p": 43, "the rest": 1}, "shares_within_0.3_eV_of_the_conduction_band_bottom_percent": {"Br 4p": 56, "F 2p": 33, "Ra 6d": 3, "the rest": 8}, "shares_of_the_highest_filled_state_percent": {"Br 4p": 54, "F 2p": 45, "the rest": 1}, "shares_of_the_lowest_empty_state_percent": {"Br 4p": 54, "F 2p": 31, "Ra 6d": 5, "the rest": 11}}, "structure": {"cell": {"a": 9.802, "c": 8.156}, "sites": [["Ra", "2a", 0, 0, 0], ["Ra", "2c", 0, 0.5, 0.25], ["Br", "8g", 0.1576, 0.2232, 0.6359], ["F", "8g", 0.0162, 0.8146, 0.7265], ["F", "8g", 0.0589, 0.7815, 0.2524], ["F", "8g", 0.0928, 0.3822, 0.5331], ["F", "8g", 0.1601, 0.2512, 0.0498]], "relaxed_in": "r²SCAN", "starting_structure": "a guess, made by putting other elements into another crystal's structure, with its cell estimated from like compounds, by learned potentials and a fit to DFT's volumes"}, "ground_state": {"method": "r²SCAN", "program": "our DFT code", "energy_above_hull_meV_per_atom": 0, "magnetic_order": "none"}, "run_times": {"this_property": ["Our DFT code, r²SCAN single point with density of states, 2 runs (22 atoms, 4×4×4 k-mesh, 9×9×9 k-mesh for the density of states): 92 to 99 s each on 16 vCPUs (Intel Xeon).", "Of these, the runs added for the analysis of the shells (methods run: r²SCAN) used 25 vCPU-minutes.", "Of these, the runs added for the analysis of the band edges (methods run: r²SCAN) used 26 vCPU-minutes.", "A calculation may also rest on runs that weren't added for it."]}}